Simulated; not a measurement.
{"material": "amorphous Al₆₉Si₃₁ oxide", "family": "silicate, aluminate and oxynitride glasses", "design": {"Al": 69, "Mg": 0, "Sr": 0, "La": 0, "Y": 0, "Sc": 0, "Ta": 0, "Ti": 0, "nitrogen": 0}, "nominal_atomic_percent": {"Al": 25.99, "Si": 11.68, "O": 62.34}, "method": "One small cell of this glass, which a learned potential quenched from the melt. r²SCAN in the DFT code relaxed the atoms without spin, in a cell whose volume the potential had set, and HSE06 was run on the result. A gap lies between a cell's highest filled and lowest empty levels at Γ, so tail and defect states count. The formation energy is from the elements' crystals and O₂ and N₂ molecules, with no correction. The quench is many orders of magnitude faster than any real melt's, and the glass has no hydrogen or pores, so a deposited film may be denser or lighter. This composition may crystallise or unmix when it is really melted.", "check_against_measurements": "None of these values has been checked against measurements.", "atoms_in_the_cell": {"Al": 20, "O": 48, "Si": 9}, "shows_crystalline_order": false, "formation_energy_ev_per_atom": -3.027, "r2scan_gap_ev": 4.219, "hse06_gap_ev": 5.341, "relaxation": {"converged": true, "steps": 6, "energy_change_ev": -0.07, "largest_force_left_ev_per_angstrom": 0.047}, "structure_from_the_learned_potential": {"cubic_cell_side_angstrom": 9.868, "positions_angstrom": {"Al": [[8.589, 4.049, 1.959], [7.608, 7.362, 5.834], [2.487, 5.446, 6.472], [7.058, 3.707, 8.802], [5.401, 1.239, 8.805], [0.027, 2.641, 7.291], [8.527, 2.33, 4.803], [8.919, 5.042, 6.549], [1.793, 0.805, 3.229], [1.224, 2.456, 0.659], [4.927, 8.544, 6.707], [9.264, 6.946, 3.117], [7.017, 4.972, 3.831], [6.524, 8.871, 1.088], [7.302, 0.788, 6.88], [8.416, 1.666, 9.802], [0.243, 7.272, 7.609], [8.955, 9.796, 2.32], [5.92, 8.732, 3.743], [9.366, 9.428, 5.406]], "O": [[4.172, 2.034, 6.035], [2.633, 8.623, 0.797], [1.971, 2.049, 4.396], [0.782, 8.575, 6.476], [4.46, 5.437, 0.052], [5.43, 0.415, 4.23], [4.859, 2.909, 3.75], [3.403, 9.198, 6.201], [1.564, 9.185, 4.202], [9.489, 3.58, 5.61], [5.313, 5.342, 3.745], [5.125, 2.993, 8.978], [8.901, 7.811, 4.578], [6.363, 7.455, 0.154], [0.819, 5.669, 7.007], [6.809, 2.057, 5.594], [0.145, 2.012, 9.164], [9.083, 1.251, 6.465], [8.991, 0.718, 3.981], [7.861, 9.092, 6.365], [0.51, 3.888, 1.652], [5.632, 0.184, 7.414], [8.507, 6.737, 7.244], [0.724, 5.84, 3.392], [4.876, 7.295, 7.894], [7.381, 8.714, 2.696], [3.227, 0.805, 2.237], [0.609, 1.138, 1.858], [0.594, 7.871, 9.169], [7.186, 1.698, 8.513], [8.584, 3.831, 7.851], [2.688, 3.236, 0.102], [1.63, 6.211, 1.022], [4.921, 8.543, 2.261], [5.906, 7.852, 5.291], [7.829, 3.259, 0.573], [0.075, 8.2, 1.905], [5.059, 0.183, 0.344], [2.965, 4.548, 2.642], [3.099, 4.239, 5.197], [7.944, 0.265, 0.84], [3.357, 4.694, 7.756], [7.613, 5.567, 5.337], [6.541, 5.292, 8.504], [2.642, 6.882, 5.483], [8.077, 5.699, 2.505], [7.851, 3.364, 3.431], [1.758, 2.633, 6.997]], "Si": [[5.551, 6.413, 9.084], [5.307, 1.836, 4.884], [2.672, 2.621, 5.701], [3.87, 9.477, 1.42], [1.244, 7.76, 0.743], [4.071, 4.34, 3.79], [1.529, 5.127, 2.219], [2.18, 8.425, 5.539], [3.817, 4.104, 9.169]]}}, "structure_relaxed_by_dft": {"cubic_cell_side_angstrom": 9.868, "positions_angstrom": {"Al": [[8.609, 4.049, 1.967], [7.595, 7.349, 5.828], [2.499, 5.457, 6.453], [7.078, 3.728, 8.811], [5.401, 1.249, 8.793], [0.023, 2.646, 7.28], [8.536, 2.322, 4.814], [8.932, 5.049, 6.541], [1.819, 0.801, 3.219], [1.239, 2.436, 0.649], [4.909, 8.538, 6.721], [9.286, 6.917, 3.136], [7.022, 4.962, 3.827], [6.482, 8.87, 1.105], [7.303, 0.782, 6.888], [8.422, 1.659, 9.815], [0.248, 7.272, 7.59], [8.929, 9.764, 2.337], [5.87, 8.735, 3.757], [9.335, 9.422, 5.43]], "O": [[4.166, 2.054, 6.049], [2.601, 8.657, 0.806], [1.979, 2.026, 4.407], [0.788, 8.576, 6.431], [4.445, 5.429, 0.053], [5.368, 0.409, 4.258], [4.879, 2.914, 3.76], [3.396, 9.221, 6.218], [1.664, 9.156, 4.142], [9.495, 3.574, 5.617], [5.316, 5.358, 3.726], [5.129, 3.003, 8.96], [8.893, 7.814, 4.569], [6.349, 7.444, 0.189], [0.827, 5.675, 6.986], [6.807, 2.046, 5.594], [0.148, 1.996, 9.167], [9.073, 1.253, 6.457], [9.0, 0.695, 3.994], [7.849, 9.078, 6.383], [0.532, 3.885, 1.65], [5.64, 0.182, 7.414], [8.511, 6.736, 7.226], [0.734, 5.808, 3.42], [4.866, 7.294, 7.916], [7.33, 8.739, 2.709], [3.224, 0.885, 2.178], [0.605, 1.132, 1.863], [0.592, 7.867, 9.165], [7.195, 1.694, 8.521], [8.595, 3.834, 7.856], [2.69, 3.225, 0.072], [1.64, 6.223, 1.043], [4.882, 8.578, 2.254], [5.897, 7.852, 5.299], [7.85, 3.256, 0.582], [0.057, 8.181, 1.918], [5.034, 0.179, 0.315], [2.984, 4.534, 2.626], [3.096, 4.231, 5.183], [7.943, 0.255, 0.847], [3.366, 4.701, 7.739], [7.628, 5.563, 5.322], [6.545, 5.307, 8.521], [2.681, 6.897, 5.485], [8.086, 5.693, 2.505], [7.869, 3.36, 3.436], [1.754, 2.63, 6.998]], "Si": [[5.538, 6.417, 9.103], [5.297, 1.834, 4.902], [2.671, 2.62, 5.71], [3.844, 9.518, 1.408], [1.234, 7.766, 0.741], [4.085, 4.338, 3.789], [1.542, 5.13, 2.231], [2.204, 8.436, 5.517], [3.819, 4.109, 9.153]]}}, "run_times": ["a learned potential's quench at 7 K/ps in LAMMPS, 4 melts to a run, 4 runs (398 to 401 atoms): 4,048 to 4,113 s each on 4 vCPUs (AMD EPYC).", "a learned potential's quench of 6 small cells in LAMMPS (77 atoms): 215 s on 4 vCPUs (AMD EPYC).", "r²SCAN relaxation, 6 runs (77 atoms): 14 to 59 s each on 16 vCPUs (AMD EPYC, Intel Xeon).", "r²SCAN single point, 6 runs (77 atoms): 7 to 14 s each on 16 vCPUs (AMD EPYC, Intel Xeon).", "HSE06 single point, 6 runs (77 atoms): 19 to 94 s each on 16 vCPUs (AMD EPYC, Intel Xeon)."]}